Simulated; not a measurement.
{"title": "Ordered monolayers of R–SH (R = octyl) on bare Cu(100)", "method": "Plane-wave PAW DFT in VASP 6.6.1, at 0 K with no vibrations. rev-vdW-DF2 relaxed the structures, and r²SCAN+rVV10, optB88-vdW and BEEF-vdW are single points on those. The three vdW-DFs use VASP's recommended PAW datasets at 500 eV, and r²SCAN+rVV10 harder ones at 600 eV. The single points have real-space projectors, a dipole correction and on a metal a finer mesh of k-points than the relaxations. Smearing is Gaussian, of 0.15 eV on a metal and otherwise 0.03, and energies are extrapolated to none. At each density, rigid molecules with extended chains were packed from random starts, the learned potential PET-MAD-S with D3 relaxed and varied the best of those, and DFT relaxed the lowest few. The free molecule is the lowest of up to four conformers, with its chain extended. Where a layer seemed to lie too high it had a further start, which was built from a like layer with another tail or on a like face, or came from a longer search on the potential.", "known_errors": "This kind of calculation missed our marks against measured monolayers, each of which was compared at its measured density, or else at the one with the lowest energy per molecule. For 33 layers the change of work function was off by 0.5 to 0.6 eV (69 to 87%, by the functional), mostly too negative, which is about as poor as guessing one value. Only 8 of those were measured from a clean face, and there rev-vdW-DF2 was off by 0.4 eV (56%). The tilts of 22 were off by 23° (109%), mostly too large. The thicknesses of 13 were off by 18%, and the densities of 18 by 19%, both mostly too small. The energies are unchecked. A second, harder search of 55 random layers found a packing over 0.1 eV lower for 3 of them, by up to 0.3 eV (16%). It moved their changes of work function, which depend strongly on the packing, by about 0.14 eV (12%) on average, and by up to 1.6 eV. Finer k-points moved 16 layers' energies by at most 0.02 eV (0.3% on average). The layer is a perfect crystal with at most three molecules in its cell, on a flat face. So small a cell can space the heads unevenly, which overstates a layer's crowding. A real layer has disordered chains, domains and pinholes, and may rebuild the face, as thiolates do on Cu, Ag and Au by binding adatoms. The search started from the stated form of the head, with acidic protons free to move, so another form may be lower. No barrier to forming the layer, or to its falling apart, was calculated. The energies leave out the entropy that a gas loses on binding, and any solvent, so they don't by themselves say which density forms. ", "face": {"name": "bare Cu(100)", "made": "The slab was cut from the bulk crystal, with 4 atomic layers. The lowest 2 are held at the bulk's places. It keeps the lattice constants of r²SCAN+rVV10, and was relaxed again in each layer's own cell."}, "molecule": {"formula": "C₈H₁₈S", "smiles": "SCCCCCCCC", "R": "octyl"}, "equation": "R–SH → RS* + ½ H₂", "notation": "* marks what is on the face, and a negative energy is downhill from the clean face and the gas. A tilt is from the face's normal, and the thickness runs from the clean face's highest atom to each molecule's highest, both other than H, and is averaged over the cell's molecules. The change of work function is that of the vacuum level over the face, against that under the slab.", "layers": [{"molecules_per_nm²": 5.26, "area_per_molecule_Å²": 19.0, "molecules_in_the_cell": 2, "k_points": "8×6", "energy_of_the_equation_per_molecule_eV": {"rev-vdW-DF2": -2.01, "r²SCAN+rVV10": -2.28, "optB88-vdW": -2.25, "BEEF-vdW": -1.53}, "energy_per_area_in_rev-vdW-DF2_eV_per_nm²": -10.6, "change_of_work_function_eV": {"rev-vdW-DF2": -1.57, "r²SCAN+rVV10": -1.61, "optB88-vdW": -1.51, "BEEF-vdW": -1.4}, "work_function_of_the_clean_slab_eV": {"rev-vdW-DF2": 4.81, "r²SCAN+rVV10": 4.66, "optB88-vdW": 4.84, "BEEF-vdW": 4.74}, "tilt_of_each_tail_degrees": [24, 21], "thickness_Å": 11.4, "gauche_bonds_within_the_cell's_tails": 0, "each_molecule's_bonds_to_the_face_Å": ["S–Cu 2.29, S–Cu 2.31, S–Cu 2.37, S–Cu 2.37", "S–Cu 2.29, S–Cu 2.30, S–Cu 2.81"], "packings_relaxed_with_the_potential": 78, "DFT's_other_packings_above_it_eV_per_molecule": [0.03, 0.06, 0.08]}, {"molecules_per_nm²": 4.51, "area_per_molecule_Å²": 22.2, "molecules_in_the_cell": 2, "k_points": "5×7", "energy_of_the_equation_per_molecule_eV": {"rev-vdW-DF2": -2.01, "r²SCAN+rVV10": -2.3, "optB88-vdW": -2.22, "BEEF-vdW": -1.52}, "energy_per_area_in_rev-vdW-DF2_eV_per_nm²": -9.1, "change_of_work_function_eV": {"rev-vdW-DF2": -1.92, "r²SCAN+rVV10": -1.98, "optB88-vdW": -1.85, "BEEF-vdW": -1.76}, "work_function_of_the_clean_slab_eV": {"rev-vdW-DF2": 4.81, "r²SCAN+rVV10": 4.65, "optB88-vdW": 4.83, "BEEF-vdW": 4.73}, "tilt_of_each_tail_degrees": [37, 39], "thickness_Å": 10.0, "gauche_bonds_within_the_cell's_tails": 0, "each_molecule's_bonds_to_the_face_Å": ["S–Cu 2.33, S–Cu 2.33, S–Cu 2.34, S–Cu 2.36", "S–Cu 2.26, S–Cu 2.33, S–Cu 2.35, S–Cu 2.46"], "packings_relaxed_with_the_potential": 80, "DFT's_other_packings_above_it_eV_per_molecule": [0.01, 0.01]}, {"molecules_per_nm²": 3.94, "area_per_molecule_Å²": 25.4, "molecules_in_the_cell": 1, "k_points": "8×9", "energy_of_the_equation_per_molecule_eV": {"rev-vdW-DF2": -2.06, "r²SCAN+rVV10": -2.35, "optB88-vdW": -2.27, "BEEF-vdW": -1.53}, "energy_per_area_in_rev-vdW-DF2_eV_per_nm²": -8.1, "change_of_work_function_eV": {"rev-vdW-DF2": -1.53, "r²SCAN+rVV10": -1.58, "optB88-vdW": -1.5, "BEEF-vdW": -1.38}, "work_function_of_the_clean_slab_eV": {"rev-vdW-DF2": 4.82, "r²SCAN+rVV10": 4.66, "optB88-vdW": 4.82, "BEEF-vdW": 4.73}, "tilt_of_each_tail_degrees": [48], "thickness_Å": 8.8, "gauche_bonds_within_the_cell's_tails": 0, "each_molecule's_bonds_to_the_face_Å": ["S–Cu 2.31, S–Cu 2.33, S–Cu 2.38, S–Cu 2.53"], "packings_relaxed_with_the_potential": 61, "DFT's_other_packings_above_it_eV_per_molecule": [0.04, 0.04]}], "between_the_densities": {"molecules_per_nm²_with_the_lowest_energy_per_molecule": {"rev-vdW-DF2": 3.94, "r²SCAN+rVV10": 3.94, "optB88-vdW": 3.94, "BEEF-vdW": 3.94}, "one_density_is_within_0.05_eV_of_the_lowest_in_every_method": true, "energy_of_each_added_molecule_eV": {"from 3.94 to 4.51 per nm²": {"rev-vdW-DF2": -1.7, "r²SCAN+rVV10": -2.0, "optB88-vdW": -1.8, "BEEF-vdW": -1.4}, "from 4.51 to 5.26 per nm²": {"rev-vdW-DF2": -2.0, "r²SCAN+rVV10": -2.1, "optB88-vdW": -2.4, "BEEF-vdW": -1.6}}, "note": "An added molecule's energy is a small difference between two layers, which magnifies their errors several times."}, "structure_of_one_layer": {"molecules_per_nm²": 4.51, "cell_Å": [[-7.552, 2.518, 0.0], [-2.518, -5.035, 0.0], [0.0, 0.0, 36.0]], "atoms_Å": ["Cu -6.29 -1.26 1.00 held", "Cu -5.04 0.00 2.78 held", "Cu -3.77 1.26 4.63", "Cu -5.08 -2.47 6.45", "Cu -6.29 1.26 1.00 held", "Cu -7.55 -2.52 2.78 held", "Cu -6.30 -1.27 4.64", "Cu -4.99 -0.04 6.42", "Cu -3.78 -1.26 1.00 held", "Cu -2.52 0.00 2.78 held", "Cu -3.77 -3.79 4.60", "Cu -2.50 -2.49 6.50", "Cu -3.78 1.26 1.00 held", "Cu -5.04 -2.52 2.78 held", "Cu -3.76 -1.25 4.65", "Cu -2.54 -0.02 6.48", "Cu -1.26 -1.26 1.00 held", "Cu 0.00 0.00 2.78 held", "Cu -8.81 -1.25 4.67", "Cu -7.56 -0.04 6.50", "Cu -3.78 -3.78 1.00 held", "Cu -2.52 -2.52 2.78 held", "Cu -1.25 -1.27 4.68", "Cu -0.02 0.01 6.53", "Cu -8.81 -1.26 1.00 held", "Cu -7.55 0.00 2.78 held", "Cu -6.31 1.28 4.61", "Cu -7.54 -2.50 6.47", "S -3.81 -3.72 7.97", "C -3.37 -3.91 9.77", "C -3.91 -5.21 10.36", "C -3.53 -5.37 11.84", "C -4.01 -6.68 12.46", "C -3.59 -6.84 13.92", "C -4.09 -8.14 14.56", "C -3.66 -8.30 16.02", "C -4.19 -9.59 16.66", "H -3.77 -3.03 10.29", "H -2.27 -3.87 9.81", "H -3.52 -6.06 9.77", "H -5.01 -5.24 10.25", "H -3.94 -4.52 12.42", "H -2.43 -5.29 11.95", "H -3.62 -7.53 11.86", "H -5.12 -6.74 12.38", "H -2.48 -6.80 13.99", "H -3.96 -5.98 14.51", "H -5.19 -8.17 14.50", "H -3.73 -9.00 13.97", "H -4.00 -7.43 16.60", "H -2.55 -8.29 16.07", "H -3.86 -10.47 16.09", "H -3.84 -9.70 17.70", "H -5.29 -9.60 16.67", "S -8.66 -3.90 7.97", "C -8.18 -4.33 9.70", "C -8.67 -5.70 10.14", "C -8.28 -5.97 11.59", "C -8.81 -7.29 12.16", "C -8.40 -7.51 13.61", "C -8.93 -8.80 14.23", "C -8.49 -9.00 15.68", "C -9.03 -10.29 16.30", "H -8.59 -3.54 10.35", "H -7.08 -4.26 9.73", "H -8.24 -6.47 9.47", "H -9.76 -5.76 10.01", "H -8.64 -5.14 12.23", "H -7.17 -5.95 11.69", "H -8.45 -8.14 11.54", "H -9.91 -7.31 12.08", "H -7.29 -7.50 13.68", "H -8.73 -6.65 14.22", "H -10.04 -8.80 14.18", "H -8.60 -9.67 13.62", "H -8.82 -8.13 16.28", "H -7.39 -9.00 15.73", "H -8.71 -11.17 15.73", "H -8.69 -10.42 17.34", "H -10.14 -10.29 16.31"]}, "run_times": ["rev-vdW-DF2 relaxation of a molecule in VASP, with the learned potential PET-MAD-S choosing the steps, 2 runs (27 atoms): 268 to 273 s each on 32 vCPUs (AMD EPYC).", "single points of a molecule in VASP, in rev-vdW-DF2, optB88-vdW, BEEF-vdW (27 atoms): 271 s on 32 vCPUs (AMD EPYC).", "single points of a molecule in VASP, in r²SCAN+rVV10 (27 atoms): 659 s on 32 vCPUs (AMD EPYC).", "rev-vdW-DF2 relaxation of a molecule in VASP, with the learned potential PET-MAD-S choosing the steps (2 atoms): 160 s on 8 vCPUs (AMD EPYC).", "single points of a molecule in VASP, in rev-vdW-DF2, optB88-vdW, BEEF-vdW (2 atoms): 206 s on 8 vCPUs (AMD EPYC).", "single points of a molecule in VASP, in r²SCAN+rVV10 (2 atoms): 183 s on 8 vCPUs (AMD EPYC).", "search over packings with the learned potential PET-MAD-S and D3, 2 runs (76 to 80 atoms): 278 to 565 s each on 32 vCPUs (AMD EPYC, Intel Xeon).", "rev-vdW-DF2 relaxation in VASP, with the learned potential PET-MAD-S choosing the steps, 7 runs (76 to 80 atoms): 1,091 to 2,380 s each on 32 vCPUs (AMD EPYC, Intel Xeon).", "rev-vdW-DF2 relaxation in VASP, with the learned potential PET-MAD-S choosing the steps, 11 runs (16 to 42 atoms): 606 to 2,359 s each on 16 vCPUs (AMD EPYC, Intel Xeon).", "single points in VASP, in rev-vdW-DF2, optB88-vdW, BEEF-vdW, 3 runs (76 to 80 atoms): 1,273 to 1,736 s each on 32 vCPUs (AMD EPYC, Intel Xeon).", "single points in VASP, in rev-vdW-DF2, optB88-vdW, BEEF-vdW, 7 runs (16 to 42 atoms): 826 to 2,838 s each on 16 vCPUs (AMD EPYC, Intel Xeon).", "single points in VASP, in r²SCAN+rVV10, 6 runs (16 to 80 atoms): 1,314 to 2,316 s each on 32 vCPUs (AMD EPYC, Intel Xeon).", "single points in VASP, in rev-vdW-DF2, with spin, 2 runs (76 to 80 atoms): 887 to 1,000 s each on 32 vCPUs (AMD EPYC, Intel Xeon).", "search over packings with the learned potential PET-MAD-S and D3 (42 atoms): 280 s on 16 vCPUs (AMD EPYC).", "single points in VASP, in rev-vdW-DF2, with spin (42 atoms): 951 s on 16 vCPUs (AMD EPYC)."]}